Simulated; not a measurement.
{"formula": "Na2Al2SiS6", "space_group": "Cc", "property": "orbital make-up of the electronic states", "method": {"name": "r²SCAN, with Löwdin's projections of the states", "program": "our DFT code", "known_error": "In our tests on 61 crystals, our DFT code and VASP agreed within 0.05 eV on a centre and 1 point on a share nine times in ten, but another choice of orbitals often changes a share by 10 to 60% of itself, and typically moves a centre by 0.1 eV, or by 0.3 for an early metal's d and 0.7 for a metal's p."}, "notes": ["Our DFT code projects the states on free atoms' orbitals, made orthogonal by Löwdin's method, and our own script averages over energy, so counts and shares are approximate.", "A shell's centre is the mean energy of the middle 80% of its filled states, over all its element's atoms, and its marks are the means around their 10% and 90% points. Its count includes its share of the bonds, so a formally empty shell has one too.", "Energies are from the valence-band top, and states are counted down to −17 eV. A shell may have gaps between its marks, so its centre is a mean and needn't be a level. Weight in a distant band can pull a mark far out, and the centre too.", "The shares of the highest filled and the lowest empty state are means over any states that are degenerate with them. Those within 0.3 eV can differ, since a flatter band nearby can outweigh that state.", "The remaining notes are on the crystal's structure and ground state.", "The gap in r²SCAN is typically 20 to 30% too narrow, by our tests."], "caution": "Some of these results are doubtful; see the notes after them.", "structure": {"cell": {"a": 11.3, "b": 7.994, "c": 11.666, "beta": 106.29}, "sites": [["Na", "4a", 0, 0.0573, 0], ["Na", "4a", 0.2185, 0.2698, 0.6831], ["Al", "4a", 0.0487, 0.4293, 0.3122], ["Al", "4a", 0.3712, 0.047, 0.0135], ["Si", "4a", 0.3067, 0.2163, 0.26], ["S", "4a", 0.0029, 0.2913, 0.8121], ["S", "4a", 0.0219, 0.299, 0.4736], ["S", "4a", 0.2294, 0.0193, 0.3363], ["S", "4a", 0.2377, 0.216, 0.0726], ["S", "4a", 0.2562, 0.447, 0.3282], ["S", "4a", 0.4354, 0.175, 0.6353]], "relaxed_in": "r²SCAN", "starting_structure": "a guess, made by putting other elements into another crystal's structure, and relaxing or resizing it with learned potentials"}, "values": {"filled_shells": {"Al 3p": {"electrons_per_atom": 1.6, "centre_eV": null, "lower_mark_eV": null, "upper_mark_eV": -1.5}, "Si 3p": {"electrons_per_atom": 2.2, "centre_eV": null, "lower_mark_eV": null, "upper_mark_eV": -2.4}, "S 3p": {"electrons_per_atom": 4.8, "centre_eV": -1.83, "lower_mark_eV": -4.5, "upper_mark_eV": -0.3}}, "shares_within_0.3_eV_of_the_valence_band_top_percent": {"S 3p": 97, "Al 3p": 1, "the rest": 2}, "shares_within_0.3_eV_of_the_conduction_band_bottom_percent": {"S 3p": 25, "Al 3p": 11, "Si 3p": 2, "the rest": 62}, "shares_of_the_highest_filled_state_percent": {"S 3p": 98, "the rest": 2}, "shares_of_the_lowest_empty_state_percent": {"S 3p": 25, "Al 3p": 11, "the rest": 63}}, "ground_state": {"method": "r²SCAN", "program": "our DFT code", "energy_above_hull_meV_per_atom": 0, "magnetic_order": "none"}, "notes_on_the_results": {"notes": ["Part of Al 3p lies far down, among the s bands, which pull its lower mark down to −12.3 eV, and can pull its centre too, which comes out at −5.79 eV, so neither is given as a value.", "Part of Si 3p lies far down, among the s bands, which pull its lower mark down to −12.3 eV, and can pull its centre too, which comes out at −6.28 eV, so neither is given as a value.", "The rest of the states lies in shells that aren't named, such as most elements' outer s, or in no orbital, as between the atoms. At the conduction-band bottom it is so large that the named shells are a poor description. Most metals' empty p shells aren't projected on, so their neighbours' counts and shares take in part of that weight."]}, "run_times": {"this_property": ["Our DFT code, r²SCAN single point with density of states (22 atoms, 48 k-points, 405-point k-mesh for the density of states): 90 s on 16 vCPUs (Intel Xeon)."]}}